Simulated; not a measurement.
{"formula": "La3AlVSe7", "space_group": "P6_3", "property": "effective masses", "method": {"name": "r²SCAN+rVV10 without spin–orbit coupling or phonons, as the bare bands' conductivity masses, averaged over each edge's carriers at 300 K", "program": "The DFT code and BoltzTraP2 26.3.1"}, "notes": ["A carrier's mass is the harmonic mean over directions.", "The distance to the next band is the least at one k-point, among the states within 0.1 eV of the edge.", "The moments are held in their order, which a real crystal may have lost at 300 K. Another order, even of nearly the same energy, can halve or double a heavy mass.", "Coordinates of k are in the reciprocal axes of the conventional cell.", "The remaining notes are on the crystal's structure and ground state.", "Without a U, the gap in r²SCAN+rVV10 of a compound with moments on an open d shell can be several times too narrow.", "r²SCAN+rVV10 can choose the wrong magnetic order, or give one to a crystal that really has none."], "caution": "Some of these results are doubtful; see the notes after them.", "values": {"electron_mass_mₑ": 4.2, "electron_masses_by_direction_mₑ": {"in the ab plane": 15, "along c": 1.7}, "electron_density_of_states_mass_mₑ": 6.7, "effective_density_of_conduction_states_at_300_K_per_cm3": 4.3e+20, "conduction_bottom_at": "near k = (0.32, 0.34, 0.49)", "distance_to_the_next_conduction_band_of_its_spin_eV": 0.0, "hole_mass_mₑ": 3.0, "hole_masses_by_direction_mₑ": {"in the ab plane": 9.1, "along c": 1.3}, "hole_density_of_states_mass_mₑ": 4.5, "effective_density_of_valence_states_at_300_K_per_cm3": 2.4e+20, "valence_top_at": "near k = (0.32, 0.34, 0.49)", "distance_to_the_next_valence_band_of_its_spin_eV": 0.18}, "structure": {"cell": {"a": 10.468, "c": 6.445}, "sites": [["La", "6c", 0.1544, 0.3759, 0], ["Al", "2b", "1/3", "2/3", 0.4177], ["V", "2a", 0, 0, 0.315], ["Se", "2b", "1/3", "2/3", 0.7826], ["Se", "6c", 0.098, 0.2341, 0.5666], ["Se", "6c", 0.0915, 0.5684, 0.2777]], "relaxed_in": "r²SCAN+rVV10", "starting_structure": "a guess, made by putting other elements into another crystal's structure, and relaxing or resizing it with learned potentials"}, "ground_state": {"method": "r²SCAN+rVV10", "program": "dft", "energy_above_hull_meV_per_atom": 0, "magnetic_order": "antiferromagnetic"}, "notes_on_the_results": {"on_the_method": {"known_error": "We have no test on magnets or on bands as narrow as its electrons' and holes', whose masses depend strongly on the functional, and whose real carriers often hop as small polarons."}}, "run_times": {"this_property": ["r²SCAN+rVV10 single point with band energies, 6 runs (24 atoms, 96 k-points, spin-polarised): from 47 s (bands at 2 k-points) to 8.8 min (bands at 320 k-points) on 16 vCPUs (AMD EPYC), summing to 27 min.", "BoltzTraP2, band interpolation and Boltzmann transport (24 atoms, 16 bands, 369 irreducible k-points): 7 s on 4 vCPUs (AMD EPYC).", "Together these used 7.3 vCPU-hours."]}}